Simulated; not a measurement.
{"series": "Thermal ALD on NiSi₂(111) with SiHCl3 and then H2", "what_changes": "the metal's precursor", "about": "These values are gathered from the members' own records, and the series may have further members that aren't given here. A pair of members is compared in the methods that have both. The methods disagree on it if two put it in opposite orders, each by more than any stated margin, and it's otherwise too close to tell if one is within that margin. Signs are counted likewise. A percentage is null where the mean size is within the margin. Agreement between methods doesn't show that they're right.", "quantities": [{"quantity": "the lowest temperature at which the precursor by itself goes on depositing its metal, or a carbide, nitride, oxide or phosphide of it, in K", "methods_and_checks": ["Our own mean-field simulations of thermal ALD on one face of the film, every 25 °C from 50 to 650 °C, with rate constants from plane-wave DFT: rev-vdW-DF2's structures and vibrations, and each functional's single points. Doses are 10 Pa of the precursor for 2 s and 100 Pa of each co-reactant for 10 s. optB88-vdW is close kin to rev-vdW-DF2, and RPBE has no dispersion, which can give a molecule a false barrier to landing. The model has only the film's own surface and buries free carbon only where a quantity says so, so it can miss the decomposition that ends a real window. It assumes that by-products never return, so that an uphill cycle can run, that a dose of Si or B limits itself, and that just one layer of a compound film can react in a cycle, and mixes freely. It also assumes that H and a co-reactant's own species don't crowd the precursor's, though in DFT's layers they do. Many windows rest on that, so a note gives rev-vdW-DF2's value with shared crowding where it differs. Each cycle has its own list of steps, whose choice can change a carbon-bearing precursor's growth hundreds of times, and decide whether there is any. A full layer can jam, since a step's products need their whole size in it, which can give a false lack of growth. Growth can be very sensitive to those sizes: making one residue 7% smaller cut one cycle's a hundredfold, and giving fragments that differ only in H their own sizes, in place of one, moved some onsets by over 200 K, in several functionals alike. Growth counts as the film's where it's near its composition, the precursor doesn't go on depositing with its residues, and no one foreign solid stays favoured, with over one atom a nm² of its foreign elements on the face, through all the doses (in unlimited growth, the precursor's) of the last cycle, or of most of the last ones where they swing. One usually is after some dose, so a real film may be impure. Growth doesn't count as self-limited where a longer dose of the precursor, or of a co-reactant with Al or Zn, was found to raise the deposit steeply, to several layers. All four functionals put every checked deposition from a halide, a carbonyl or RuO4 too far uphill, by about half of its enthalpy's mean size, so a lack of growth, or etching, may be false even where they agree. This model missed our pass mark against published processes (70% of each outcome right, and temperatures within 50 K, better than guessing their median and 75% in order). So did an earlier version, whose cases guided its changes. It ran at its own doses, on flat faces, and is fitted to no case, but wasn't built blind to any. Growth counted, self-limited or not, at any temperature that the paper tried, unless one foreign solid stayed favoured. The figures are rev-vdW-DF2's. Its new cases are too few for a pass. Of 6 processes that grew the metal, it grew it in 3, but all of those are just old cases with one more dose. In 6 that grew an oxide or a nitride, it grew no metal, but nothing else either. For 7 precursors, its temperatures of decomposition were a mean 219 K from the published ones (42% of the absolute temperature; +162 K with its sign), or 120 K (23%; +40 K) if their carbon can become graphite, against 85 K for guessing their median. Many of the published ones are only upper bounds, and one is disputed. On the old cases, which are no test of the changes, it grew the metal in 19 of the 24 that did (RPBE in 4, and rev-vdW-DF2 in 2 if every adsorbate crowds every other), and wrongly in 3 of the 11 that didn't. It was off by 78 K (16%; +58 K) in 18 lowest reported temperatures of growth, against 47 K for guessing, and by 267 K (50%; +255 K) in 8 of decomposition, or 126 K (24%; +37 K) with graphite, against 86 K. Temperatures outside 50 to 650 °C count as those ends, and without graphite 9 of the 15 precursors didn't decompose below 650 °C. Most of the processes that grew the metal burn the ligands of Ru, Rh or Ir, and none confirms the model's growth from a chloride, or of a silicide or an aluminide. The model also missed our pass mark on published processes for Co, Cu, Ni, Pt, W and four nitrides, with no silicide or aluminide among them. They were listed beforehand, but the model was then changed after runs on closely related cycles, and a few weren't calculated. In rev-vdW-DF2 it grew the metal in 13 of 15 that did (7 if every adsorbate crowds every other, and 4 in RPBE), though two of those were only a Cu precursor's own decomposition. The count stayed at 13 until more of nitrogen's steps were added, which made it 14, but that came after these results had been seen, so the gain is no test. It grew the metal in just 2 of 12 more that had been set aside as poorer tests. It grew a conducting nitride in 2 of 10 that did, and only from 450 °C. Of 28 that gave an oxide, another nitride or nothing, it wrongly grew the conductor in 11 (4 with that crowding), and nothing in 14. With O₂ or O₃ as the only co-reactant, all 12 processes of Co, Cu, Ni and W really gave oxides, but it gave the metal in 7. It was off by a mean 122 K (23% of the absolute temperature; +89 K with its sign) in 11 lowest reported temperatures of growth, most of all on the nitrides, against 79 K for guessing their median. In 11 temperatures of decomposition, many only bounds and none on Cu or Ni, it was off by 264 K (51%; +264 K), or 135 K (26%; +84 K) with graphite, against 66 K. Those figures count as 650 °C the 2 that didn't grow below that, and the 7 that didn't decompose (1 with graphite)."], "members": [{"member": "Ni(CH2CHCH2)2", "note": "Any metal from the precursor by itself grows at this compound face's rates, though it would soon cover the face, so such growth may be false. The precursor's carbon has no sink in the model's main runs, so any that stays shuts the face, and limits the growth by assumption. A lack of deposition by the precursor alone, or a window's upper end, is therefore no sign that it's stable. In the other limit, if its carbon can also become graphite with no barrier, which may be too easy, the precursor alone first goes on depositing at 250 °C in rev-vdW-DF2. Only bare C atoms and chains become graphite, so any other fragments can jam the face, and delay that by over 100 K. Near or below the simulated amounts of Ni* and CH2CHCH2*, DFT's layers rebuild the face or react, so their saturation is unsure, and a real face may go on reacting.", "rev-vdW-DF2": 523.0, "r²SCAN+rVV10": 523.0, "optB88-vdW": 523.0, "RPBE": 498.0}, {"member": "Ni(CH2CHCH2)Cp", "note": "No temperature can be given in RPBE. With shared crowding, 823 K. Any metal from the precursor by itself grows at this compound face's rates, though it would soon cover the face, so such growth may be false. The precursor's carbon has no sink in the model's main runs, so any that stays shuts the face, and limits the growth by assumption. A lack of deposition by the precursor alone, or a window's upper end, is therefore no sign that it's stable. In the other limit, if its carbon can also become graphite with no barrier, which may be too easy, the precursor alone first goes on depositing at 550 °C in rev-vdW-DF2. Only bare C atoms and chains become graphite, so any other fragments can jam the face, and delay that by over 100 K. Near or below the simulated amounts of Ni*, DFT's layers rebuild the face or react, so their saturation is unsure, and a real face may go on reacting.", "rev-vdW-DF2": 873.0, "r²SCAN+rVV10": 898.0, "optB88-vdW": 873.0}, {"member": "Ni(CO)4", "note": "No temperature can be given in RPBE. With shared crowding, none. Any metal from the precursor by itself grows at this compound face's rates, though it would soon cover the face, so such growth may be false. The precursor's carbon has no sink in the model's main runs, so any that stays shuts the face, and limits the growth by assumption. A lack of deposition by the precursor alone, or a window's upper end, is therefore no sign that it's stable. In the other limit, if its carbon can also become graphite with no barrier, which may be too easy, the precursor alone first goes on depositing at 275 °C in rev-vdW-DF2. Only bare C atoms and chains become graphite, so any other fragments can jam the face, and delay that by over 100 K. Near or below the simulated amounts of Ni*, DFT's layers rebuild the face or react, so their saturation is unsure, and a real face may go on reacting.", "optB88-vdW": 498.0}, {"member": "Ni(EtCp)2", "note": "No temperature can be given in RPBE. With shared crowding, none. Any metal from the precursor by itself grows at this compound face's rates, though it would soon cover the face, so such growth may be false. The precursor's carbon has no sink in the model's main runs, so any that stays shuts the face, and limits the growth by assumption. A lack of deposition by the precursor alone, or a window's upper end, is therefore no sign that it's stable. In the other limit, if its carbon can also become graphite with no barrier, which may be too easy, the precursor alone first goes on depositing at 150 °C in rev-vdW-DF2. Only bare C atoms and chains become graphite, so any other fragments can jam the face, and delay that by over 100 K. Near or below the simulated amounts of Ni*, DFT's layers rebuild the face or react, so their saturation is unsure, and a real face may go on reacting.", "rev-vdW-DF2": 423.0, "optB88-vdW": 398.0}, {"member": "Ni(Me-amd)2", "note": "With shared crowding, 748 K. Any metal from the precursor by itself grows at this compound face's rates, though it would soon cover the face, so such growth may be false. As the precursor lands, a ligand already lets go of much of its hold on the metal, so its binding includes that, and its first barriers aren't those of the whole molecule. Whether a search finds such a form is partly chance, and can make similar precursors' binding differ by over 2 eV. The precursor's carbon has no sink in the model's main runs, so any that stays shuts the face, and limits the growth by assumption. A lack of deposition by the precursor alone, or a window's upper end, is therefore no sign that it's stable. In the other limit, if its carbon can also become graphite with no barrier, which may be too easy, the precursor alone first goes on depositing at 325 °C in rev-vdW-DF2. Only bare C atoms and chains become graphite, so any other fragments can jam the face, and delay that by over 100 K. Near or below the simulated amounts of Ni*, DFT's layers rebuild the face or react, so their saturation is unsure, and a real face may go on reacting.", "RPBE": 673.0}, {"member": "Ni(PF3)4", "note": "None up to 923 K in rev-vdW-DF2, r²SCAN+rVV10, optB88-vdW and RPBE."}, {"member": "Ni(acac)2", "note": "No temperature can be given in rev-vdW-DF2, r²SCAN+rVV10, optB88-vdW and RPBE. The precursor's carbon has no sink in the model's main runs, so any that stays shuts the face, and limits the growth by assumption. A lack of deposition by the precursor alone, or a window's upper end, is therefore no sign that it's stable. In the other limit, if its carbon can also become graphite with no barrier, which may be too easy, the precursor alone still stops up to 650 °C in rev-vdW-DF2. Other residues, or fragments that don't reach bare C, can still shut the face, so that is no sign of stability either. Near or below the simulated amounts of O*, DFT's layers rebuild the face or react, so their saturation is unsure, and a real face may go on reacting."}, {"member": "Ni(dmap)2", "note": "No temperature can be given in RPBE. With shared crowding, none. Any metal from the precursor by itself grows at this compound face's rates, though it would soon cover the face, so such growth may be false. The precursor's carbon has no sink in the model's main runs, so any that stays shuts the face, and limits the growth by assumption. A lack of deposition by the precursor alone, or a window's upper end, is therefore no sign that it's stable. In the other limit, if its carbon can also become graphite with no barrier, which may be too easy, the precursor alone still stops up to 650 °C in rev-vdW-DF2. Other residues, or fragments that don't reach bare C, can still shut the face, so that is no sign of stability either. Near or below the simulated amounts of O*, DFT's layers rebuild the face or react, so their saturation is unsure, and a real face may go on reacting.", "rev-vdW-DF2": 823.0, "r²SCAN+rVV10": 898.0, "optB88-vdW": 848.0}, {"member": "Ni(iPr-amd)2", "note": "No temperature can be given in RPBE. With shared crowding, 773 K. Any metal from the precursor by itself grows at this compound face's rates, though it would soon cover the face, so such growth may be false. As the precursor lands, a ligand already lets go of much of its hold on the metal, so its binding includes that, and its first barriers aren't those of the whole molecule. Whether a search finds such a form is partly chance, and can make similar precursors' binding differ by over 2 eV. The precursor's carbon has no sink in the model's main runs, so any that stays shuts the face, and limits the growth by assumption. A lack of deposition by the precursor alone, or a window's upper end, is therefore no sign that it's stable. Only bare C atoms and chains become graphite, so any other fragments can jam the face, and delay that by over 100 K.", "r²SCAN+rVV10": 673.0}, {"member": "Ni(iPr-dad)2", "note": "No temperature can be given in RPBE. With shared crowding, 723 K. Any metal from the precursor by itself grows at this compound face's rates, though it would soon cover the face, so such growth may be false. The precursor's carbon has no sink in the model's main runs, so any that stays shuts the face, and limits the growth by assumption. A lack of deposition by the precursor alone, or a window's upper end, is therefore no sign that it's stable. In the other limit, if its carbon can also become graphite with no barrier, which may be too easy, the precursor alone first goes on depositing at 400 °C in rev-vdW-DF2. Only bare C atoms and chains become graphite, so any other fragments can jam the face, and delay that by over 100 K.", "rev-vdW-DF2": 673.0, "r²SCAN+rVV10": 698.0, "optB88-vdW": 673.0}, {"member": "Ni(tmeda)Cl2", "note": "With shared crowding, 898 K. Any metal from the precursor by itself grows at this compound face's rates, though it would soon cover the face, so such growth may be false. The precursor's carbon has no sink in the model's main runs, so any that stays shuts the face, and limits the growth by assumption. A lack of deposition by the precursor alone, or a window's upper end, is therefore no sign that it's stable. In the other limit, if its carbon can also become graphite with no barrier, which may be too easy, the precursor alone first goes on depositing at 575 °C in rev-vdW-DF2. Only bare C atoms and chains become graphite, so any other fragments can jam the face, and delay that by over 100 K. Each functional takes free Ni(tmeda)Cl2 at its own lowest spin, with 0 unpaired electrons in rev-vdW-DF2, but 2 in r²SCAN+rVV10 and 2 in RPBE. On the face they all began from rev-vdW-DF2's spin, so one that favours another may bind it too weakly, by up to several tenths of an eV. Near or below the simulated amounts of Ni* and Cl*, DFT's layers rebuild the face or react, so their saturation is unsure, and a real face may go on reacting.", "rev-vdW-DF2": 848.0, "r²SCAN+rVV10": 848.0, "optB88-vdW": 848.0, "RPBE": 723.0}, {"member": "NiCl2", "note": "For this halide the functionals may err downhill. rev-vdW-DF2's enthalpy of NiCl2(g) → Ni(s) + Cl2(g) at 25 °C is 0.29 eV, 63% under CCSD(T)'s 0.78 (which uses the metal's measured sublimation), and optB88-vdW's is near it. So their growth, above all by the precursor alone, may be false or begin too cold. Any metal from the precursor by itself grows at this compound face's rates, though it would soon cover the face, so such growth may be false. In rev-vdW-DF2 NiCl2's dose is over 10,000 times its vapour pressure at 50 to 275 °C, so it would probably just condense there. The model doesn't let it, so any growth there may be false. Near or below the simulated amounts of Ni* and Cl*, DFT's layers rebuild the face or react, so their saturation is unsure, and a real face may go on reacting.", "r²SCAN+rVV10": 923.0, "RPBE": 898.0}, {"member": "NiCp(NO)", "note": "No temperature can be given in r²SCAN+rVV10, optB88-vdW and RPBE. Any metal from the precursor by itself grows at this compound face's rates, though it would soon cover the face, so such growth may be false. The precursor's carbon has no sink in the model's main runs, so any that stays shuts the face, and limits the growth by assumption. A lack of deposition by the precursor alone, or a window's upper end, is therefore no sign that it's stable. In the other limit, if its carbon can also become graphite with no barrier, which may be too easy, the precursor alone still stops up to 650 °C in rev-vdW-DF2. Other residues, or fragments that don't reach bare C, can still shut the face, so that is no sign of stability either. Near or below the simulated amounts of N* and O*, DFT's layers rebuild the face or react, so their saturation is unsure, and a real face may go on reacting.", "rev-vdW-DF2": 923.0}, {"member": "NiCp2", "note": "No temperature can be given in r²SCAN+rVV10 and RPBE. Any metal from the precursor by itself grows at this compound face's rates, though it would soon cover the face, so such growth may be false. The precursor's carbon has no sink in the model's main runs, so any that stays shuts the face, and limits the growth by assumption. A lack of deposition by the precursor alone, or a window's upper end, is therefore no sign that it's stable. In the other limit, if its carbon can also become graphite with no barrier, which may be too easy, the precursor alone first goes on depositing at 625 °C in rev-vdW-DF2. Only bare C atoms and chains become graphite, so any other fragments can jam the face, and delay that by over 100 K.", "rev-vdW-DF2": 923.0, "optB88-vdW": 898.0}]}, {"quantity": "the lowest temperature at which one dose of the precursor by itself leaves a C atom a nm² in broken ligands, in K", "methods_and_checks": ["Our own mean-field simulations of thermal ALD on one face of the film, every 25 °C from 50 to 650 °C, with rate constants from plane-wave DFT: rev-vdW-DF2's structures and vibrations, and each functional's single points. Doses are 10 Pa of the precursor for 2 s and 100 Pa of each co-reactant for 10 s. optB88-vdW is close kin to rev-vdW-DF2, and RPBE has no dispersion, which can give a molecule a false barrier to landing. The model has only the film's own surface and buries free carbon only where a quantity says so, so it can miss the decomposition that ends a real window. It assumes that by-products never return, so that an uphill cycle can run, that a dose of Si or B limits itself, and that just one layer of a compound film can react in a cycle, and mixes freely. It also assumes that H and a co-reactant's own species don't crowd the precursor's, though in DFT's layers they do. Many windows rest on that, so a note gives rev-vdW-DF2's value with shared crowding where it differs. Each cycle has its own list of steps, whose choice can change a carbon-bearing precursor's growth hundreds of times, and decide whether there is any. A full layer can jam, since a step's products need their whole size in it, which can give a false lack of growth. Growth can be very sensitive to those sizes: making one residue 7% smaller cut one cycle's a hundredfold, and giving fragments that differ only in H their own sizes, in place of one, moved some onsets by over 200 K, in several functionals alike. Growth counts as the film's where it's near its composition, the precursor doesn't go on depositing with its residues, and no one foreign solid stays favoured, with over one atom a nm² of its foreign elements on the face, through all the doses (in unlimited growth, the precursor's) of the last cycle, or of most of the last ones where they swing. One usually is after some dose, so a real film may be impure. Growth doesn't count as self-limited where a longer dose of the precursor, or of a co-reactant with Al or Zn, was found to raise the deposit steeply, to several layers. All four functionals put every checked deposition from a halide, a carbonyl or RuO4 too far uphill, by about half of its enthalpy's mean size, so a lack of growth, or etching, may be false even where they agree. This model missed our pass mark against published processes (70% of each outcome right, and temperatures within 50 K, better than guessing their median and 75% in order). So did an earlier version, whose cases guided its changes. It ran at its own doses, on flat faces, and is fitted to no case, but wasn't built blind to any. Growth counted, self-limited or not, at any temperature that the paper tried, unless one foreign solid stayed favoured. The figures are rev-vdW-DF2's. Its new cases are too few for a pass. Of 6 processes that grew the metal, it grew it in 3, but all of those are just old cases with one more dose. In 6 that grew an oxide or a nitride, it grew no metal, but nothing else either. For 7 precursors, its temperatures of decomposition were a mean 219 K from the published ones (42% of the absolute temperature; +162 K with its sign), or 120 K (23%; +40 K) if their carbon can become graphite, against 85 K for guessing their median. Many of the published ones are only upper bounds, and one is disputed. On the old cases, which are no test of the changes, it grew the metal in 19 of the 24 that did (RPBE in 4, and rev-vdW-DF2 in 2 if every adsorbate crowds every other), and wrongly in 3 of the 11 that didn't. It was off by 78 K (16%; +58 K) in 18 lowest reported temperatures of growth, against 47 K for guessing, and by 267 K (50%; +255 K) in 8 of decomposition, or 126 K (24%; +37 K) with graphite, against 86 K. Temperatures outside 50 to 650 °C count as those ends, and without graphite 9 of the 15 precursors didn't decompose below 650 °C. Most of the processes that grew the metal burn the ligands of Ru, Rh or Ir, and none confirms the model's growth from a chloride, or of a silicide or an aluminide. The model also missed our pass mark on published processes for Co, Cu, Ni, Pt, W and four nitrides, with no silicide or aluminide among them. They were listed beforehand, but the model was then changed after runs on closely related cycles, and a few weren't calculated. In rev-vdW-DF2 it grew the metal in 13 of 15 that did (7 if every adsorbate crowds every other, and 4 in RPBE), though two of those were only a Cu precursor's own decomposition. The count stayed at 13 until more of nitrogen's steps were added, which made it 14, but that came after these results had been seen, so the gain is no test. It grew the metal in just 2 of 12 more that had been set aside as poorer tests. It grew a conducting nitride in 2 of 10 that did, and only from 450 °C. Of 28 that gave an oxide, another nitride or nothing, it wrongly grew the conductor in 11 (4 with that crowding), and nothing in 14. With O₂ or O₃ as the only co-reactant, all 12 processes of Co, Cu, Ni and W really gave oxides, but it gave the metal in 7. It was off by a mean 122 K (23% of the absolute temperature; +89 K with its sign) in 11 lowest reported temperatures of growth, most of all on the nitrides, against 79 K for guessing their median. In 11 temperatures of decomposition, many only bounds and none on Cu or Ni, it was off by 264 K (51%; +264 K), or 135 K (26%; +84 K) with graphite, against 66 K. Those figures count as 650 °C the 2 that didn't grow below that, and the 7 that didn't decompose (1 with graphite)."], "members": [{"member": "Ni(CH2CHCH2)2", "note": "Perhaps lower in rev-vdW-DF2, r²SCAN+rVV10, optB88-vdW and RPBE. With shared crowding, 473 K. Any metal from the precursor by itself grows at this compound face's rates, though it would soon cover the face, so such growth may be false. The precursor's carbon has no sink in the model's main runs, so any that stays shuts the face, and limits the growth by assumption. A lack of deposition by the precursor alone, or a window's upper end, is therefore no sign that it's stable. In the other limit, if its carbon can also become graphite with no barrier, which may be too easy, the precursor alone first goes on depositing at 250 °C in rev-vdW-DF2. Only bare C atoms and chains become graphite, so any other fragments can jam the face, and delay that by over 100 K. Near or below the simulated amounts of Ni* and CH2CHCH2*, DFT's layers rebuild the face or react, so their saturation is unsure, and a real face may go on reacting.", "rev-vdW-DF2": 323.0, "r²SCAN+rVV10": 323.0, "optB88-vdW": 323.0, "RPBE": 323.0}, {"member": "Ni(CH2CHCH2)Cp", "note": "Perhaps lower in rev-vdW-DF2, r²SCAN+rVV10, optB88-vdW and RPBE. With shared crowding, 448 K. Any metal from the precursor by itself grows at this compound face's rates, though it would soon cover the face, so such growth may be false. The precursor's carbon has no sink in the model's main runs, so any that stays shuts the face, and limits the growth by assumption. A lack of deposition by the precursor alone, or a window's upper end, is therefore no sign that it's stable. In the other limit, if its carbon can also become graphite with no barrier, which may be too easy, the precursor alone first goes on depositing at 550 °C in rev-vdW-DF2. Only bare C atoms and chains become graphite, so any other fragments can jam the face, and delay that by over 100 K. Near or below the simulated amounts of Ni*, DFT's layers rebuild the face or react, so their saturation is unsure, and a real face may go on reacting.", "rev-vdW-DF2": 323.0, "r²SCAN+rVV10": 323.0, "optB88-vdW": 323.0, "RPBE": 323.0}, {"member": "Ni(CO)4", "note": "None up to 923 K in rev-vdW-DF2, r²SCAN+rVV10, optB88-vdW and RPBE. Any metal from the precursor by itself grows at this compound face's rates, though it would soon cover the face, so such growth may be false. The precursor's carbon has no sink in the model's main runs, so any that stays shuts the face, and limits the growth by assumption. A lack of deposition by the precursor alone, or a window's upper end, is therefore no sign that it's stable. In the other limit, if its carbon can also become graphite with no barrier, which may be too easy, the precursor alone first goes on depositing at 275 °C in rev-vdW-DF2. Only bare C atoms and chains become graphite, so any other fragments can jam the face, and delay that by over 100 K. Near or below the simulated amounts of Ni*, DFT's layers rebuild the face or react, so their saturation is unsure, and a real face may go on reacting."}, {"member": "Ni(EtCp)2", "note": "None up to 923 K in RPBE. Perhaps lower in rev-vdW-DF2, r²SCAN+rVV10 and optB88-vdW. Any metal from the precursor by itself grows at this compound face's rates, though it would soon cover the face, so such growth may be false. The precursor's carbon has no sink in the model's main runs, so any that stays shuts the face, and limits the growth by assumption. A lack of deposition by the precursor alone, or a window's upper end, is therefore no sign that it's stable. In the other limit, if its carbon can also become graphite with no barrier, which may be too easy, the precursor alone first goes on depositing at 150 °C in rev-vdW-DF2. Only bare C atoms and chains become graphite, so any other fragments can jam the face, and delay that by over 100 K. Near or below the simulated amounts of Ni*, DFT's layers rebuild the face or react, so their saturation is unsure, and a real face may go on reacting.", "rev-vdW-DF2": 323.0, "r²SCAN+rVV10": 323.0, "optB88-vdW": 323.0}, {"member": "Ni(Me-amd)2", "note": "Perhaps lower in rev-vdW-DF2, r²SCAN+rVV10, optB88-vdW and RPBE. With shared crowding, 398 K. Any metal from the precursor by itself grows at this compound face's rates, though it would soon cover the face, so such growth may be false. As the precursor lands, a ligand already lets go of much of its hold on the metal, so its binding includes that, and its first barriers aren't those of the whole molecule. Whether a search finds such a form is partly chance, and can make similar precursors' binding differ by over 2 eV. The precursor's carbon has no sink in the model's main runs, so any that stays shuts the face, and limits the growth by assumption. A lack of deposition by the precursor alone, or a window's upper end, is therefore no sign that it's stable. In the other limit, if its carbon can also become graphite with no barrier, which may be too easy, the precursor alone first goes on depositing at 325 °C in rev-vdW-DF2. Only bare C atoms and chains become graphite, so any other fragments can jam the face, and delay that by over 100 K. Near or below the simulated amounts of Ni*, DFT's layers rebuild the face or react, so their saturation is unsure, and a real face may go on reacting.", "rev-vdW-DF2": 323.0, "r²SCAN+rVV10": 323.0, "optB88-vdW": 323.0, "RPBE": 323.0}, {"member": "Ni(acac)2", "note": "None up to 923 K in RPBE. Perhaps lower in rev-vdW-DF2, r²SCAN+rVV10 and optB88-vdW. The precursor's carbon has no sink in the model's main runs, so any that stays shuts the face, and limits the growth by assumption. A lack of deposition by the precursor alone, or a window's upper end, is therefore no sign that it's stable. In the other limit, if its carbon can also become graphite with no barrier, which may be too easy, the precursor alone still stops up to 650 °C in rev-vdW-DF2. Other residues, or fragments that don't reach bare C, can still shut the face, so that is no sign of stability either. Near or below the simulated amounts of O*, DFT's layers rebuild the face or react, so their saturation is unsure, and a real face may go on reacting.", "rev-vdW-DF2": 323.0, "r²SCAN+rVV10": 323.0, "optB88-vdW": 323.0}, {"member": "Ni(dmap)2", "note": "None up to 923 K in RPBE. Perhaps lower in rev-vdW-DF2, r²SCAN+rVV10 and optB88-vdW. With shared crowding, 473 K. Any metal from the precursor by itself grows at this compound face's rates, though it would soon cover the face, so such growth may be false. The precursor's carbon has no sink in the model's main runs, so any that stays shuts the face, and limits the growth by assumption. A lack of deposition by the precursor alone, or a window's upper end, is therefore no sign that it's stable. In the other limit, if its carbon can also become graphite with no barrier, which may be too easy, the precursor alone still stops up to 650 °C in rev-vdW-DF2. Other residues, or fragments that don't reach bare C, can still shut the face, so that is no sign of stability either. Near or below the simulated amounts of O*, DFT's layers rebuild the face or react, so their saturation is unsure, and a real face may go on reacting.", "rev-vdW-DF2": 323.0, "r²SCAN+rVV10": 323.0, "optB88-vdW": 323.0}, {"member": "Ni(iPr-amd)2", "note": "None up to 923 K in RPBE. Any metal from the precursor by itself grows at this compound face's rates, though it would soon cover the face, so such growth may be false. As the precursor lands, a ligand already lets go of much of its hold on the metal, so its binding includes that, and its first barriers aren't those of the whole molecule. Whether a search finds such a form is partly chance, and can make similar precursors' binding differ by over 2 eV. The precursor's carbon has no sink in the model's main runs, so any that stays shuts the face, and limits the growth by assumption. A lack of deposition by the precursor alone, or a window's upper end, is therefore no sign that it's stable. Only bare C atoms and chains become graphite, so any other fragments can jam the face, and delay that by over 100 K."}, {"member": "Ni(iPr-dad)2", "note": "None up to 923 K in RPBE. With shared crowding, 448 K. Any metal from the precursor by itself grows at this compound face's rates, though it would soon cover the face, so such growth may be false. The precursor's carbon has no sink in the model's main runs, so any that stays shuts the face, and limits the growth by assumption. A lack of deposition by the precursor alone, or a window's upper end, is therefore no sign that it's stable. In the other limit, if its carbon can also become graphite with no barrier, which may be too easy, the precursor alone first goes on depositing at 400 °C in rev-vdW-DF2. Only bare C atoms and chains become graphite, so any other fragments can jam the face, and delay that by over 100 K.", "rev-vdW-DF2": 373.0, "r²SCAN+rVV10": 373.0, "optB88-vdW": 398.0}, {"member": "Ni(tmeda)Cl2", "note": "None up to 923 K in rev-vdW-DF2, r²SCAN+rVV10 and optB88-vdW. Any metal from the precursor by itself grows at this compound face's rates, though it would soon cover the face, so such growth may be false. The precursor's carbon has no sink in the model's main runs, so any that stays shuts the face, and limits the growth by assumption. A lack of deposition by the precursor alone, or a window's upper end, is therefore no sign that it's stable. In the other limit, if its carbon can also become graphite with no barrier, which may be too easy, the precursor alone first goes on depositing at 575 °C in rev-vdW-DF2. Only bare C atoms and chains become graphite, so any other fragments can jam the face, and delay that by over 100 K. Each functional takes free Ni(tmeda)Cl2 at its own lowest spin, with 0 unpaired electrons in rev-vdW-DF2, but 2 in r²SCAN+rVV10 and 2 in RPBE. On the face they all began from rev-vdW-DF2's spin, so one that favours another may bind it too weakly, by up to several tenths of an eV. Near or below the simulated amounts of Ni* and Cl*, DFT's layers rebuild the face or react, so their saturation is unsure, and a real face may go on reacting.", "RPBE": 923.0}, {"member": "NiCp(NO)", "note": "Perhaps lower in rev-vdW-DF2, r²SCAN+rVV10 and optB88-vdW. With shared crowding, 498 K. Any metal from the precursor by itself grows at this compound face's rates, though it would soon cover the face, so such growth may be false. The precursor's carbon has no sink in the model's main runs, so any that stays shuts the face, and limits the growth by assumption. A lack of deposition by the precursor alone, or a window's upper end, is therefore no sign that it's stable. In the other limit, if its carbon can also become graphite with no barrier, which may be too easy, the precursor alone still stops up to 650 °C in rev-vdW-DF2. Other residues, or fragments that don't reach bare C, can still shut the face, so that is no sign of stability either. Near or below the simulated amounts of N* and O*, DFT's layers rebuild the face or react, so their saturation is unsure, and a real face may go on reacting.", "rev-vdW-DF2": 323.0, "r²SCAN+rVV10": 323.0, "optB88-vdW": 323.0}, {"member": "NiCp2", "note": "None up to 923 K in RPBE. Perhaps lower in rev-vdW-DF2 and optB88-vdW. With shared crowding, 473 K. Any metal from the precursor by itself grows at this compound face's rates, though it would soon cover the face, so such growth may be false. The precursor's carbon has no sink in the model's main runs, so any that stays shuts the face, and limits the growth by assumption. A lack of deposition by the precursor alone, or a window's upper end, is therefore no sign that it's stable. In the other limit, if its carbon can also become graphite with no barrier, which may be too easy, the precursor alone first goes on depositing at 625 °C in rev-vdW-DF2. Only bare C atoms and chains become graphite, so any other fragments can jam the face, and delay that by over 100 K.", "rev-vdW-DF2": 323.0, "r²SCAN+rVV10": 348.0, "optB88-vdW": 323.0}]}, {"quantity": "the lowest temperature at which the precursor by itself goes on depositing if its carbon can also become graphite with no barrier, in K", "methods_and_checks": ["Our own mean-field simulations of thermal ALD on one face of the film, every 25 °C from 50 to 650 °C, with rate constants from plane-wave DFT: rev-vdW-DF2's structures and vibrations, and each functional's single points. Doses are 10 Pa of the precursor for 2 s and 100 Pa of each co-reactant for 10 s. optB88-vdW is close kin to rev-vdW-DF2, and RPBE has no dispersion, which can give a molecule a false barrier to landing. The model has only the film's own surface and buries free carbon only where a quantity says so, so it can miss the decomposition that ends a real window. It assumes that by-products never return, so that an uphill cycle can run, that a dose of Si or B limits itself, and that just one layer of a compound film can react in a cycle, and mixes freely. It also assumes that H and a co-reactant's own species don't crowd the precursor's, though in DFT's layers they do. Many windows rest on that, so a note gives rev-vdW-DF2's value with shared crowding where it differs. Each cycle has its own list of steps, whose choice can change a carbon-bearing precursor's growth hundreds of times, and decide whether there is any. A full layer can jam, since a step's products need their whole size in it, which can give a false lack of growth. Growth can be very sensitive to those sizes: making one residue 7% smaller cut one cycle's a hundredfold, and giving fragments that differ only in H their own sizes, in place of one, moved some onsets by over 200 K, in several functionals alike. Growth counts as the film's where it's near its composition, the precursor doesn't go on depositing with its residues, and no one foreign solid stays favoured, with over one atom a nm² of its foreign elements on the face, through all the doses (in unlimited growth, the precursor's) of the last cycle, or of most of the last ones where they swing. One usually is after some dose, so a real film may be impure. Growth doesn't count as self-limited where a longer dose of the precursor, or of a co-reactant with Al or Zn, was found to raise the deposit steeply, to several layers. All four functionals put every checked deposition from a halide, a carbonyl or RuO4 too far uphill, by about half of its enthalpy's mean size, so a lack of growth, or etching, may be false even where they agree. This model missed our pass mark against published processes (70% of each outcome right, and temperatures within 50 K, better than guessing their median and 75% in order). So did an earlier version, whose cases guided its changes. It ran at its own doses, on flat faces, and is fitted to no case, but wasn't built blind to any. Growth counted, self-limited or not, at any temperature that the paper tried, unless one foreign solid stayed favoured. The figures are rev-vdW-DF2's. Its new cases are too few for a pass. Of 6 processes that grew the metal, it grew it in 3, but all of those are just old cases with one more dose. In 6 that grew an oxide or a nitride, it grew no metal, but nothing else either. For 7 precursors, its temperatures of decomposition were a mean 219 K from the published ones (42% of the absolute temperature; +162 K with its sign), or 120 K (23%; +40 K) if their carbon can become graphite, against 85 K for guessing their median. Many of the published ones are only upper bounds, and one is disputed. On the old cases, which are no test of the changes, it grew the metal in 19 of the 24 that did (RPBE in 4, and rev-vdW-DF2 in 2 if every adsorbate crowds every other), and wrongly in 3 of the 11 that didn't. It was off by 78 K (16%; +58 K) in 18 lowest reported temperatures of growth, against 47 K for guessing, and by 267 K (50%; +255 K) in 8 of decomposition, or 126 K (24%; +37 K) with graphite, against 86 K. Temperatures outside 50 to 650 °C count as those ends, and without graphite 9 of the 15 precursors didn't decompose below 650 °C. Most of the processes that grew the metal burn the ligands of Ru, Rh or Ir, and none confirms the model's growth from a chloride, or of a silicide or an aluminide. The model also missed our pass mark on published processes for Co, Cu, Ni, Pt, W and four nitrides, with no silicide or aluminide among them. They were listed beforehand, but the model was then changed after runs on closely related cycles, and a few weren't calculated. In rev-vdW-DF2 it grew the metal in 13 of 15 that did (7 if every adsorbate crowds every other, and 4 in RPBE), though two of those were only a Cu precursor's own decomposition. The count stayed at 13 until more of nitrogen's steps were added, which made it 14, but that came after these results had been seen, so the gain is no test. It grew the metal in just 2 of 12 more that had been set aside as poorer tests. It grew a conducting nitride in 2 of 10 that did, and only from 450 °C. Of 28 that gave an oxide, another nitride or nothing, it wrongly grew the conductor in 11 (4 with that crowding), and nothing in 14. With O₂ or O₃ as the only co-reactant, all 12 processes of Co, Cu, Ni and W really gave oxides, but it gave the metal in 7. It was off by a mean 122 K (23% of the absolute temperature; +89 K with its sign) in 11 lowest reported temperatures of growth, most of all on the nitrides, against 79 K for guessing their median. In 11 temperatures of decomposition, many only bounds and none on Cu or Ni, it was off by 264 K (51%; +264 K), or 135 K (26%; +84 K) with graphite, against 66 K. Those figures count as 650 °C the 2 that didn't grow below that, and the 7 that didn't decompose (1 with graphite)."], "members": [{"member": "Ni(CH2CHCH2)2", "note": "Any metal from the precursor by itself grows at this compound face's rates, though it would soon cover the face, so such growth may be false. The precursor's carbon has no sink in the model's main runs, so any that stays shuts the face, and limits the growth by assumption. A lack of deposition by the precursor alone, or a window's upper end, is therefore no sign that it's stable. In the other limit, if its carbon can also become graphite with no barrier, which may be too easy, the precursor alone first goes on depositing at 250 °C in rev-vdW-DF2. Only bare C atoms and chains become graphite, so any other fragments can jam the face, and delay that by over 100 K. Near or below the simulated amounts of Ni* and CH2CHCH2*, DFT's layers rebuild the face or react, so their saturation is unsure, and a real face may go on reacting.", "rev-vdW-DF2": 523.0, "r²SCAN+rVV10": 523.0, "optB88-vdW": 523.0, "RPBE": 498.0}, {"member": "Ni(CH2CHCH2)Cp", "note": "No temperature can be given in RPBE. Any metal from the precursor by itself grows at this compound face's rates, though it would soon cover the face, so such growth may be false. The precursor's carbon has no sink in the model's main runs, so any that stays shuts the face, and limits the growth by assumption. A lack of deposition by the precursor alone, or a window's upper end, is therefore no sign that it's stable. In the other limit, if its carbon can also become graphite with no barrier, which may be too easy, the precursor alone first goes on depositing at 550 °C in rev-vdW-DF2. Only bare C atoms and chains become graphite, so any other fragments can jam the face, and delay that by over 100 K. Near or below the simulated amounts of Ni*, DFT's layers rebuild the face or react, so their saturation is unsure, and a real face may go on reacting.", "rev-vdW-DF2": 823.0, "r²SCAN+rVV10": 873.0, "optB88-vdW": 848.0}, {"member": "Ni(CO)4", "note": "No temperature can be given in RPBE. With shared crowding, none. Any metal from the precursor by itself grows at this compound face's rates, though it would soon cover the face, so such growth may be false. The precursor's carbon has no sink in the model's main runs, so any that stays shuts the face, and limits the growth by assumption. A lack of deposition by the precursor alone, or a window's upper end, is therefore no sign that it's stable. In the other limit, if its carbon can also become graphite with no barrier, which may be too easy, the precursor alone first goes on depositing at 275 °C in rev-vdW-DF2. Only bare C atoms and chains become graphite, so any other fragments can jam the face, and delay that by over 100 K. Near or below the simulated amounts of Ni*, DFT's layers rebuild the face or react, so their saturation is unsure, and a real face may go on reacting.", "optB88-vdW": 498.0}, {"member": "Ni(EtCp)2", "note": "No temperature can be given in RPBE. With shared crowding, none. Any metal from the precursor by itself grows at this compound face's rates, though it would soon cover the face, so such growth may be false. The precursor's carbon has no sink in the model's main runs, so any that stays shuts the face, and limits the growth by assumption. A lack of deposition by the precursor alone, or a window's upper end, is therefore no sign that it's stable. In the other limit, if its carbon can also become graphite with no barrier, which may be too easy, the precursor alone first goes on depositing at 150 °C in rev-vdW-DF2. Only bare C atoms and chains become graphite, so any other fragments can jam the face, and delay that by over 100 K. Near or below the simulated amounts of Ni*, DFT's layers rebuild the face or react, so their saturation is unsure, and a real face may go on reacting.", "rev-vdW-DF2": 423.0, "optB88-vdW": 398.0}, {"member": "Ni(Me-amd)2", "note": "With shared crowding, 748 K. Any metal from the precursor by itself grows at this compound face's rates, though it would soon cover the face, so such growth may be false. As the precursor lands, a ligand already lets go of much of its hold on the metal, so its binding includes that, and its first barriers aren't those of the whole molecule. Whether a search finds such a form is partly chance, and can make similar precursors' binding differ by over 2 eV. The precursor's carbon has no sink in the model's main runs, so any that stays shuts the face, and limits the growth by assumption. A lack of deposition by the precursor alone, or a window's upper end, is therefore no sign that it's stable. In the other limit, if its carbon can also become graphite with no barrier, which may be too easy, the precursor alone first goes on depositing at 325 °C in rev-vdW-DF2. Only bare C atoms and chains become graphite, so any other fragments can jam the face, and delay that by over 100 K. Near or below the simulated amounts of Ni*, DFT's layers rebuild the face or react, so their saturation is unsure, and a real face may go on reacting.", "RPBE": 673.0}, {"member": "Ni(acac)2", "note": "No temperature can be given in rev-vdW-DF2, r²SCAN+rVV10, optB88-vdW and RPBE. The precursor's carbon has no sink in the model's main runs, so any that stays shuts the face, and limits the growth by assumption. A lack of deposition by the precursor alone, or a window's upper end, is therefore no sign that it's stable. In the other limit, if its carbon can also become graphite with no barrier, which may be too easy, the precursor alone still stops up to 650 °C in rev-vdW-DF2. Other residues, or fragments that don't reach bare C, can still shut the face, so that is no sign of stability either. Near or below the simulated amounts of O*, DFT's layers rebuild the face or react, so their saturation is unsure, and a real face may go on reacting."}, {"member": "Ni(dmap)2", "note": "No temperature can be given in rev-vdW-DF2, r²SCAN+rVV10, optB88-vdW and RPBE. Any metal from the precursor by itself grows at this compound face's rates, though it would soon cover the face, so such growth may be false. The precursor's carbon has no sink in the model's main runs, so any that stays shuts the face, and limits the growth by assumption. A lack of deposition by the precursor alone, or a window's upper end, is therefore no sign that it's stable. In the other limit, if its carbon can also become graphite with no barrier, which may be too easy, the precursor alone still stops up to 650 °C in rev-vdW-DF2. Other residues, or fragments that don't reach bare C, can still shut the face, so that is no sign of stability either. Near or below the simulated amounts of O*, DFT's layers rebuild the face or react, so their saturation is unsure, and a real face may go on reacting."}, {"member": "Ni(iPr-amd)2", "note": "No temperature can be given in RPBE. With shared crowding, none. Any metal from the precursor by itself grows at this compound face's rates, though it would soon cover the face, so such growth may be false. As the precursor lands, a ligand already lets go of much of its hold on the metal, so its binding includes that, and its first barriers aren't those of the whole molecule. Whether a search finds such a form is partly chance, and can make similar precursors' binding differ by over 2 eV. The precursor's carbon has no sink in the model's main runs, so any that stays shuts the face, and limits the growth by assumption. A lack of deposition by the precursor alone, or a window's upper end, is therefore no sign that it's stable. Only bare C atoms and chains become graphite, so any other fragments can jam the face, and delay that by over 100 K.", "r²SCAN+rVV10": 673.0}, {"member": "Ni(iPr-dad)2", "note": "No temperature can be given in RPBE. With shared crowding, none. Any metal from the precursor by itself grows at this compound face's rates, though it would soon cover the face, so such growth may be false. The precursor's carbon has no sink in the model's main runs, so any that stays shuts the face, and limits the growth by assumption. A lack of deposition by the precursor alone, or a window's upper end, is therefore no sign that it's stable. In the other limit, if its carbon can also become graphite with no barrier, which may be too easy, the precursor alone first goes on depositing at 400 °C in rev-vdW-DF2. Only bare C atoms and chains become graphite, so any other fragments can jam the face, and delay that by over 100 K.", "rev-vdW-DF2": 673.0, "r²SCAN+rVV10": 698.0}, {"member": "Ni(tmeda)Cl2", "note": "With shared crowding, 898 K. Any metal from the precursor by itself grows at this compound face's rates, though it would soon cover the face, so such growth may be false. The precursor's carbon has no sink in the model's main runs, so any that stays shuts the face, and limits the growth by assumption. A lack of deposition by the precursor alone, or a window's upper end, is therefore no sign that it's stable. In the other limit, if its carbon can also become graphite with no barrier, which may be too easy, the precursor alone first goes on depositing at 575 °C in rev-vdW-DF2. Only bare C atoms and chains become graphite, so any other fragments can jam the face, and delay that by over 100 K. Each functional takes free Ni(tmeda)Cl2 at its own lowest spin, with 0 unpaired electrons in rev-vdW-DF2, but 2 in r²SCAN+rVV10 and 2 in RPBE. On the face they all began from rev-vdW-DF2's spin, so one that favours another may bind it too weakly, by up to several tenths of an eV. Near or below the simulated amounts of Ni* and Cl*, DFT's layers rebuild the face or react, so their saturation is unsure, and a real face may go on reacting.", "rev-vdW-DF2": 848.0, "r²SCAN+rVV10": 848.0, "optB88-vdW": 848.0, "RPBE": 723.0}, {"member": "NiCp(NO)", "note": "No temperature can be given in rev-vdW-DF2, optB88-vdW and RPBE. With shared crowding, 898 K. Any metal from the precursor by itself grows at this compound face's rates, though it would soon cover the face, so such growth may be false. The precursor's carbon has no sink in the model's main runs, so any that stays shuts the face, and limits the growth by assumption. A lack of deposition by the precursor alone, or a window's upper end, is therefore no sign that it's stable. In the other limit, if its carbon can also become graphite with no barrier, which may be too easy, the precursor alone still stops up to 650 °C in rev-vdW-DF2. Other residues, or fragments that don't reach bare C, can still shut the face, so that is no sign of stability either. Near or below the simulated amounts of N* and O*, DFT's layers rebuild the face or react, so their saturation is unsure, and a real face may go on reacting.", "r²SCAN+rVV10": 923.0}, {"member": "NiCp2", "note": "No temperature can be given in r²SCAN+rVV10 and RPBE. With shared crowding, none. Any metal from the precursor by itself grows at this compound face's rates, though it would soon cover the face, so such growth may be false. The precursor's carbon has no sink in the model's main runs, so any that stays shuts the face, and limits the growth by assumption. A lack of deposition by the precursor alone, or a window's upper end, is therefore no sign that it's stable. In the other limit, if its carbon can also become graphite with no barrier, which may be too easy, the precursor alone first goes on depositing at 625 °C in rev-vdW-DF2. Only bare C atoms and chains become graphite, so any other fragments can jam the face, and delay that by over 100 K.", "rev-vdW-DF2": 898.0, "optB88-vdW": 898.0}]}, {"quantity": "the width of the film's window of self-limited growth up to 400 °C, in K (25 for each temperature in it)", "methods_and_checks": ["Our own mean-field simulations of thermal ALD on one face of the film, every 25 °C from 50 to 650 °C, with rate constants from plane-wave DFT: rev-vdW-DF2's structures and vibrations, and each functional's single points. Doses are 10 Pa of the precursor for 2 s and 100 Pa of each co-reactant for 10 s. optB88-vdW is close kin to rev-vdW-DF2, and RPBE has no dispersion, which can give a molecule a false barrier to landing. The model has only the film's own surface and buries free carbon only where a quantity says so, so it can miss the decomposition that ends a real window. It assumes that by-products never return, so that an uphill cycle can run, that a dose of Si or B limits itself, and that just one layer of a compound film can react in a cycle, and mixes freely. It also assumes that H and a co-reactant's own species don't crowd the precursor's, though in DFT's layers they do. Many windows rest on that, so a note gives rev-vdW-DF2's value with shared crowding where it differs. Each cycle has its own list of steps, whose choice can change a carbon-bearing precursor's growth hundreds of times, and decide whether there is any. A full layer can jam, since a step's products need their whole size in it, which can give a false lack of growth. Growth can be very sensitive to those sizes: making one residue 7% smaller cut one cycle's a hundredfold, and giving fragments that differ only in H their own sizes, in place of one, moved some onsets by over 200 K, in several functionals alike. Growth counts as the film's where it's near its composition, the precursor doesn't go on depositing with its residues, and no one foreign solid stays favoured, with over one atom a nm² of its foreign elements on the face, through all the doses (in unlimited growth, the precursor's) of the last cycle, or of most of the last ones where they swing. One usually is after some dose, so a real film may be impure. Growth doesn't count as self-limited where a longer dose of the precursor, or of a co-reactant with Al or Zn, was found to raise the deposit steeply, to several layers. All four functionals put every checked deposition from a halide, a carbonyl or RuO4 too far uphill, by about half of its enthalpy's mean size, so a lack of growth, or etching, may be false even where they agree. This model missed our pass mark against published processes (70% of each outcome right, and temperatures within 50 K, better than guessing their median and 75% in order). So did an earlier version, whose cases guided its changes. It ran at its own doses, on flat faces, and is fitted to no case, but wasn't built blind to any. Growth counted, self-limited or not, at any temperature that the paper tried, unless one foreign solid stayed favoured. The figures are rev-vdW-DF2's. Its new cases are too few for a pass. Of 6 processes that grew the metal, it grew it in 3, but all of those are just old cases with one more dose. In 6 that grew an oxide or a nitride, it grew no metal, but nothing else either. For 7 precursors, its temperatures of decomposition were a mean 219 K from the published ones (42% of the absolute temperature; +162 K with its sign), or 120 K (23%; +40 K) if their carbon can become graphite, against 85 K for guessing their median. Many of the published ones are only upper bounds, and one is disputed. On the old cases, which are no test of the changes, it grew the metal in 19 of the 24 that did (RPBE in 4, and rev-vdW-DF2 in 2 if every adsorbate crowds every other), and wrongly in 3 of the 11 that didn't. It was off by 78 K (16%; +58 K) in 18 lowest reported temperatures of growth, against 47 K for guessing, and by 267 K (50%; +255 K) in 8 of decomposition, or 126 K (24%; +37 K) with graphite, against 86 K. Temperatures outside 50 to 650 °C count as those ends, and without graphite 9 of the 15 precursors didn't decompose below 650 °C. Most of the processes that grew the metal burn the ligands of Ru, Rh or Ir, and none confirms the model's growth from a chloride, or of a silicide or an aluminide. The model also missed our pass mark on published processes for Co, Cu, Ni, Pt, W and four nitrides, with no silicide or aluminide among them. They were listed beforehand, but the model was then changed after runs on closely related cycles, and a few weren't calculated. In rev-vdW-DF2 it grew the metal in 13 of 15 that did (7 if every adsorbate crowds every other, and 4 in RPBE), though two of those were only a Cu precursor's own decomposition. The count stayed at 13 until more of nitrogen's steps were added, which made it 14, but that came after these results had been seen, so the gain is no test. It grew the metal in just 2 of 12 more that had been set aside as poorer tests. It grew a conducting nitride in 2 of 10 that did, and only from 450 °C. Of 28 that gave an oxide, another nitride or nothing, it wrongly grew the conductor in 11 (4 with that crowding), and nothing in 14. With O₂ or O₃ as the only co-reactant, all 12 processes of Co, Cu, Ni and W really gave oxides, but it gave the metal in 7. It was off by a mean 122 K (23% of the absolute temperature; +89 K with its sign) in 11 lowest reported temperatures of growth, most of all on the nitrides, against 79 K for guessing their median. In 11 temperatures of decomposition, many only bounds and none on Cu or Ni, it was off by 264 K (51%; +264 K), or 135 K (26%; +84 K) with graphite, against 66 K. Those figures count as 650 °C the 2 that didn't grow below that, and the 7 that didn't decompose (1 with graphite)."], "members": [{"member": "Ni(CH2CHCH2)2", "note": "Any metal from the precursor by itself grows at this compound face's rates, though it would soon cover the face, so such growth may be false. The precursor's carbon has no sink in the model's main runs, so any that stays shuts the face, and limits the growth by assumption. A lack of deposition by the precursor alone, or a window's upper end, is therefore no sign that it's stable. In the other limit, if its carbon can also become graphite with no barrier, which may be too easy, the precursor alone first goes on depositing at 250 °C in rev-vdW-DF2. Only bare C atoms and chains become graphite, so any other fragments can jam the face, and delay that by over 100 K. At 225 °C in RPBE, where no growth is given, Ni starts to deposit within 200 more cycles, though perhaps not as the pure film. A functional was run so long at one temperature at most, so growth may start late at others too. Near or below the simulated amounts of Ni*, CH2CHCH2* and Cl*, DFT's layers rebuild the face or react, so their saturation is unsure, and a real face may go on reacting.", "rev-vdW-DF2": 0.0, "r²SCAN+rVV10": 0.0, "optB88-vdW": 0.0, "RPBE": 0.0}, {"member": "Ni(CH2CHCH2)Cp", "note": "Any metal from the precursor by itself grows at this compound face's rates, though it would soon cover the face, so such growth may be false. The precursor's carbon has no sink in the model's main runs, so any that stays shuts the face, and limits the growth by assumption. A lack of deposition by the precursor alone, or a window's upper end, is therefore no sign that it's stable. In the other limit, if its carbon can also become graphite with no barrier, which may be too easy, the precursor alone first goes on depositing at 550 °C in rev-vdW-DF2. Only bare C atoms and chains become graphite, so any other fragments can jam the face, and delay that by over 100 K. Near or below the simulated amounts of Ni* and Cl*, DFT's layers rebuild the face or react, so their saturation is unsure, and a real face may go on reacting.", "rev-vdW-DF2": 0.0, "r²SCAN+rVV10": 0.0, "optB88-vdW": 0.0, "RPBE": 0.0}, {"member": "Ni(CO)4", "note": "Any metal from the precursor by itself grows at this compound face's rates, though it would soon cover the face, so such growth may be false. The precursor's carbon has no sink in the model's main runs, so any that stays shuts the face, and limits the growth by assumption. A lack of deposition by the precursor alone, or a window's upper end, is therefore no sign that it's stable. In the other limit, if its carbon can also become graphite with no barrier, which may be too easy, the precursor alone first goes on depositing at 275 °C in rev-vdW-DF2. Only bare C atoms and chains become graphite, so any other fragments can jam the face, and delay that by over 100 K. Near or below the simulated amounts of Ni* and Cl*, DFT's layers rebuild the face or react, so their saturation is unsure, and a real face may go on reacting.", "rev-vdW-DF2": 0.0, "r²SCAN+rVV10": 0.0, "optB88-vdW": 0.0, "RPBE": 0.0}, {"member": "Ni(EtCp)2", "note": "Any metal from the precursor by itself grows at this compound face's rates, though it would soon cover the face, so such growth may be false. The precursor's carbon has no sink in the model's main runs, so any that stays shuts the face, and limits the growth by assumption. A lack of deposition by the precursor alone, or a window's upper end, is therefore no sign that it's stable. In the other limit, if its carbon can also become graphite with no barrier, which may be too easy, the precursor alone first goes on depositing at 150 °C in rev-vdW-DF2. Only bare C atoms and chains become graphite, so any other fragments can jam the face, and delay that by over 100 K. Growth counts as self-limited at 475 to 625 °C in r²SCAN+rVV10, though it's unlimited at a lower temperature. Only thresholds tell the two apart, so it may still rise in step with the dose. At 100 °C in optB88-vdW, where no growth is given, Ni starts to deposit within 200 more cycles, though perhaps not as the pure film. A functional was run so long at one temperature at most, so growth may start late at others too. Near or below the simulated amounts of Ni* and Cl*, DFT's layers rebuild the face or react, so their saturation is unsure, and a real face may go on reacting.", "rev-vdW-DF2": 0.0, "r²SCAN+rVV10": 0.0, "optB88-vdW": 0.0, "RPBE": 0.0}, {"member": "Ni(Me-amd)2", "note": "Any metal from the precursor by itself grows at this compound face's rates, though it would soon cover the face, so such growth may be false. As the precursor lands, a ligand already lets go of much of its hold on the metal, so its binding includes that, and its first barriers aren't those of the whole molecule. Whether a search finds such a form is partly chance, and can make similar precursors' binding differ by over 2 eV. The precursor's carbon has no sink in the model's main runs, so any that stays shuts the face, and limits the growth by assumption. A lack of deposition by the precursor alone, or a window's upper end, is therefore no sign that it's stable. In the other limit, if its carbon can also become graphite with no barrier, which may be too easy, the precursor alone first goes on depositing at 325 °C in rev-vdW-DF2. Only bare C atoms and chains become graphite, so any other fragments can jam the face, and delay that by over 100 K. Near or below the simulated amounts of Ni* and Cl*, DFT's layers rebuild the face or react, so their saturation is unsure, and a real face may go on reacting.", "rev-vdW-DF2": 0.0, "r²SCAN+rVV10": 0.0, "optB88-vdW": 0.0, "RPBE": 0.0}, {"member": "Ni(PF3)4", "note": "Near or below the simulated amounts of Cl*, DFT's layers rebuild the face or react, so their saturation is unsure, and a real face may go on reacting.", "rev-vdW-DF2": 0.0, "r²SCAN+rVV10": 0.0, "optB88-vdW": 0.0, "RPBE": 0.0}, {"member": "Ni(acac)2", "note": "The precursor's carbon has no sink in the model's main runs, so any that stays shuts the face, and limits the growth by assumption. A lack of deposition by the precursor alone, or a window's upper end, is therefore no sign that it's stable. In the other limit, if its carbon can also become graphite with no barrier, which may be too easy, the precursor alone still stops up to 650 °C in rev-vdW-DF2. Other residues, or fragments that don't reach bare C, can still shut the face, so that is no sign of stability either. Near or below the simulated amounts of Cl* and O*, DFT's layers rebuild the face or react, so their saturation is unsure, and a real face may go on reacting.", "rev-vdW-DF2": 0.0, "r²SCAN+rVV10": 0.0, "optB88-vdW": 0.0, "RPBE": 0.0}, {"member": "Ni(dmap)2", "note": "Any metal from the precursor by itself grows at this compound face's rates, though it would soon cover the face, so such growth may be false. The precursor's carbon has no sink in the model's main runs, so any that stays shuts the face, and limits the growth by assumption. A lack of deposition by the precursor alone, or a window's upper end, is therefore no sign that it's stable. In the other limit, if its carbon can also become graphite with no barrier, which may be too easy, the precursor alone still stops up to 650 °C in rev-vdW-DF2. Other residues, or fragments that don't reach bare C, can still shut the face, so that is no sign of stability either. Near or below the simulated amounts of Cl* and O*, DFT's layers rebuild the face or react, so their saturation is unsure, and a real face may go on reacting.", "rev-vdW-DF2": 0.0, "r²SCAN+rVV10": 0.0, "optB88-vdW": 0.0, "RPBE": 0.0}, {"member": "Ni(iPr-amd)2", "note": "Any metal from the precursor by itself grows at this compound face's rates, though it would soon cover the face, so such growth may be false. As the precursor lands, a ligand already lets go of much of its hold on the metal, so its binding includes that, and its first barriers aren't those of the whole molecule. Whether a search finds such a form is partly chance, and can make similar precursors' binding differ by over 2 eV. The precursor's carbon has no sink in the model's main runs, so any that stays shuts the face, and limits the growth by assumption. A lack of deposition by the precursor alone, or a window's upper end, is therefore no sign that it's stable. Only bare C atoms and chains become graphite, so any other fragments can jam the face, and delay that by over 100 K. Near or below the simulated amounts of Cl*, DFT's layers rebuild the face or react, so their saturation is unsure, and a real face may go on reacting.", "rev-vdW-DF2": 0.0, "r²SCAN+rVV10": 0.0, "optB88-vdW": 0.0, "RPBE": 0.0}, {"member": "Ni(iPr-dad)2", "note": "Any metal from the precursor by itself grows at this compound face's rates, though it would soon cover the face, so such growth may be false. The precursor's carbon has no sink in the model's main runs, so any that stays shuts the face, and limits the growth by assumption. A lack of deposition by the precursor alone, or a window's upper end, is therefore no sign that it's stable. In the other limit, if its carbon can also become graphite with no barrier, which may be too easy, the precursor alone first goes on depositing at 400 °C in rev-vdW-DF2. Only bare C atoms and chains become graphite, so any other fragments can jam the face, and delay that by over 100 K. Near or below the simulated amounts of Cl*, DFT's layers rebuild the face or react, so their saturation is unsure, and a real face may go on reacting.", "rev-vdW-DF2": 0.0, "r²SCAN+rVV10": 0.0, "optB88-vdW": 0.0, "RPBE": 0.0}, {"member": "Ni(tmeda)Cl2", "note": "Any metal from the precursor by itself grows at this compound face's rates, though it would soon cover the face, so such growth may be false. The precursor's carbon has no sink in the model's main runs, so any that stays shuts the face, and limits the growth by assumption. A lack of deposition by the precursor alone, or a window's upper end, is therefore no sign that it's stable. In the other limit, if its carbon can also become graphite with no barrier, which may be too easy, the precursor alone first goes on depositing at 575 °C in rev-vdW-DF2. Only bare C atoms and chains become graphite, so any other fragments can jam the face, and delay that by over 100 K. Each functional takes free Ni(tmeda)Cl2 at its own lowest spin, with 0 unpaired electrons in rev-vdW-DF2, but 2 in r²SCAN+rVV10 and 2 in RPBE. On the face they all began from rev-vdW-DF2's spin, so one that favours another may bind it too weakly, by up to several tenths of an eV. Near or below the simulated amounts of Ni* and Cl*, DFT's layers rebuild the face or react, so their saturation is unsure, and a real face may go on reacting.", "rev-vdW-DF2": 0.0, "r²SCAN+rVV10": 0.0, "optB88-vdW": 0.0, "RPBE": 0.0}, {"member": "NiCl2", "note": "For this halide the functionals may err downhill. rev-vdW-DF2's enthalpy of NiCl2(g) → Ni(s) + Cl2(g) at 25 °C is 0.29 eV, 63% under CCSD(T)'s 0.78 (which uses the metal's measured sublimation), and optB88-vdW's is near it. So their growth, above all by the precursor alone, may be false or begin too cold. Any metal from the precursor by itself grows at this compound face's rates, though it would soon cover the face, so such growth may be false. In rev-vdW-DF2 NiCl2's dose is over 10,000 times its vapour pressure at 50 to 275 °C, so it would probably just condense there. The model doesn't let it, so any growth there may be false. At 75 °C in rev-vdW-DF2; 50 °C in optB88-vdW, where no growth is given, Ni starts to deposit within 200 more cycles, though perhaps not as the pure film. A functional was run so long at one temperature at most, so growth may start late at others too. In rev-vdW-DF2 at 275 to 400 °C a dose converts or removes nearly all of the main solid in the one layer within reach, so with a deeper reach it might go on. Near or below the simulated amounts of Ni* and Cl*, DFT's layers rebuild the face or react, so their saturation is unsure, and a real face may go on reacting.", "rev-vdW-DF2": 0.0, "r²SCAN+rVV10": 0.0, "optB88-vdW": 0.0, "RPBE": 0.0}, {"member": "NiCp(NO)", "note": "Any metal from the precursor by itself grows at this compound face's rates, though it would soon cover the face, so such growth may be false. The precursor's carbon has no sink in the model's main runs, so any that stays shuts the face, and limits the growth by assumption. A lack of deposition by the precursor alone, or a window's upper end, is therefore no sign that it's stable. In the other limit, if its carbon can also become graphite with no barrier, which may be too easy, the precursor alone still stops up to 650 °C in rev-vdW-DF2. Other residues, or fragments that don't reach bare C, can still shut the face, so that is no sign of stability either. Near or below the simulated amounts of Cl*, N* and O*, DFT's layers rebuild the face or react, so their saturation is unsure, and a real face may go on reacting.", "rev-vdW-DF2": 0.0, "r²SCAN+rVV10": 0.0, "optB88-vdW": 0.0, "RPBE": 0.0}, {"member": "NiCp2", "note": "Any metal from the precursor by itself grows at this compound face's rates, though it would soon cover the face, so such growth may be false. The precursor's carbon has no sink in the model's main runs, so any that stays shuts the face, and limits the growth by assumption. A lack of deposition by the precursor alone, or a window's upper end, is therefore no sign that it's stable. In the other limit, if its carbon can also become graphite with no barrier, which may be too easy, the precursor alone first goes on depositing at 625 °C in rev-vdW-DF2. Only bare C atoms and chains become graphite, so any other fragments can jam the face, and delay that by over 100 K. Near or below the simulated amounts of Cl*, DFT's layers rebuild the face or react, so their saturation is unsure, and a real face may go on reacting.", "rev-vdW-DF2": 0.0, "r²SCAN+rVV10": 0.0, "optB88-vdW": 0.0, "RPBE": 0.0}], "agreement": {"margin": 25.0, "all methods but RPBE": {"on_each_member's_sign": {"agree": 0, "disagree": 0, "too_close_to_tell": 14}, "on_each_pair's_order": {"agree": 0, "disagree": 0, "too_close_to_tell": 91}}, "all methods": {"on_each_member's_sign": {"agree": 0, "disagree": 0, "too_close_to_tell": 14}, "on_each_pair's_order": {"agree": 0, "disagree": 0, "too_close_to_tell": 91}}, "r²SCAN+rVV10 against rev-vdW-DF2": {"on_each_member's_sign": {"agree": 0, "disagree": 0, "too_close_to_tell": 14}, "on_each_pair's_order": {"agree": 0, "disagree": 0, "too_close_to_tell": 91}, "mean_difference": 0.0, "mean_absolute_difference_as_percent_of_the_mean_size": null, "mean_absolute_difference_in_changes_between_members_as_percent_of_their_mean_size": null}, "optB88-vdW against rev-vdW-DF2": {"on_each_member's_sign": {"agree": 0, "disagree": 0, "too_close_to_tell": 14}, "on_each_pair's_order": {"agree": 0, "disagree": 0, "too_close_to_tell": 91}, "mean_difference": 0.0, "mean_absolute_difference_as_percent_of_the_mean_size": null, "mean_absolute_difference_in_changes_between_members_as_percent_of_their_mean_size": null}, "RPBE against rev-vdW-DF2": {"on_each_member's_sign": {"agree": 0, "disagree": 0, "too_close_to_tell": 14}, "on_each_pair's_order": {"agree": 0, "disagree": 0, "too_close_to_tell": 91}, "mean_difference": 0.0, "mean_absolute_difference_as_percent_of_the_mean_size": null, "mean_absolute_difference_in_changes_between_members_as_percent_of_their_mean_size": null}}}]}